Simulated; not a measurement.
{"formula": "Sr2Pd5P2", "space_group": "P4/mmm", "property": "plasma frequency and Fermi velocity", "method": {"name": "r²SCAN", "program": "The DFT code and BoltzTraP2 26.3.1", "known_error": "In our tests on 28 metals, its plasma frequencies missed the measured ones by 13% in the median and were mostly too high, most of all in the magnets Fe and FeSn, at 1.7 and 2.6 times the measured."}, "notes": ["BoltzTraP2 interpolated the bands from 2040 irreducible k-points. The sums over the Fermi surface are at 300 K, without spin–orbit coupling. The plasma frequency is Drude's, unscreened. All electrons are taken to have one mean free path λ, which isn't calculated. Correlations that make electrons heavier are left out."], "caution": "The crystal's structure or ground state is in some doubt; see the notes after the results.", "values": {"plasma_frequency_eV": 3.21, "rms_fermi_velocity_1e5_m_per_s": 4.52, "resistivity_times_mean_free_path_1e-16_ohm_m2": 24.1, "lowest_plasma_frequency_eV": 3.16, "highest_plasma_frequency_eV": 3.3, "resistivity_times_mean_free_path_along_best_axis_1e-16_ohm_m2": 23.4, "resistivity_times_mean_free_path_along_worst_axis_1e-16_ohm_m2": 24.4}, "structure": {"cell": {"a": 4.265, "c": 8.873}, "sites": [["Sr", "1a", 0, 0, 0], ["Sr", "1b", 0, 0, 0.5], ["Pd", "1c", 0.5, 0.5, 0], ["Pd", "4i", 0, 0.5, 0.2405], ["P", "2h", 0.5, 0.5, 0.3713]], "relaxed_in": "r²SCAN", "starting_structure": "a guess, made by putting other elements into a known structure and scaling its cell"}, "ground_state": {"method": "r²SCAN", "program": "dft", "energy_above_hull_meV_per_atom": 140, "magnetic_order": "none"}, "notes_on_the_results": {"notes": ["The plasma frequency is 3.16 eV in the ab plane and 3.30 along c, with a root mean square of 3.21. On their own k-mesh, these sums have 0.34 states per eV and atom at the Fermi level.", "The resistivity times λ is 24.4 × 10⁻¹⁶ Ω m² in the ab plane and 23.4 along c, with a harmonic mean of 24.1.", "The remaining notes are on the crystal's structure and ground state.", "Started from a learned potential's guess instead, DFT relaxes the crystal into another form, with space group P4/mmm and 19.62 Å³ per atom, which is 7 meV per atom lower, and which the energy above the hull doesn't count."]}, "run_times": {"this_property": ["r²SCAN single point with band energies, 2 runs (9 atoms, 294 k-points): 18 s (bands at 126 k-points) and 21 s (bands at 60 k-points) on 4 vCPUs (AMD EPYC).", "r²SCAN single point with band energies, 8 runs (9 atoms, 294 k-points): from 7 s (bands at 320 k-points) to 18 s (bands at 1,020 k-points) on 16 vCPUs, summing to 89 s.", "BoltzTraP2, band interpolation and Boltzmann transport, 5 runs (9 atoms, 4 bands): from 4 s (60 irreducible k-points) to 31 s (2,040 irreducible k-points) on 4 vCPUs (AMD EPYC), summing to 54 s.", "Together these used 30 vCPU-minutes."]}}